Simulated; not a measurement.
{"series": "Wet etching by water, helped by H₃PO₄, with 3 further water molecules: Si–GeH₃, with H or GeH₃ on the centre", "what_changes": "the number of GeH₃ groups on the centre", "about": "These values are gathered from the members' own records, and the series may have further members that aren't given here. A pair of members is compared in the methods that have both. The methods disagree on it if two put it in opposite orders, each by more than any stated margin, and it's otherwise too close to tell if one is within that margin. Signs are counted likewise. A percentage is null where the mean size is within the margin. Agreement between methods doesn't show that they're right.", "quantities": [{"quantity": "the free-energy barrier at 25 °C, in kJ/mol, as the largest rise from the separate reactants, their complex or an intermediate", "methods_and_checks": ["Each cluster is a free molecule, whose name gives the bond that breaks after a dash, or as atoms 1 and 2 of its SMILES, and one step's rate isn't a film's etch rate. The functionals' values are def2-TZVPD single points by PySCF 2.15.1, in SMD water unless another continuum is named, on B3LYP-D4's structures, which a learned potential proposed, and with B3LYP-D4's vibrations. Any CCSD(T) is Psi4 1.11's DLPNO, with MP2's correction to the basis limit and ωB97M-V's solvation. The separate reactants are the cluster alone, and the etchant with its waters, each at 1 mol/L but for water, which is pure. Every method's barrier is along the path whose top is the lowest found by ωB97M-V, though it may start from a minimum beside that path, and every method's highest free energy is on that same path, which needn't be the lowest by the other methods. These calculations missed their check against measurements. ωB97M-V's barriers are 13 kJ/mol (17%) off on average for molecules in water, and order 49 of 53 clearly different pairs rightly, but its differences are about as far off as the measured ones are large. Against films' etch rates it's 27 kJ/mol (30%) off for Si, Ge and their compounds, and 44 (54%) too low for metals' oxides. It orders only 24 of 35 clear pairs of films rightly, and wrongly makes nitride faster than silica in dilute HF, and Ge slower than Si in H₂O₂.", "Water's own path also runs in such a bath, so a barrier above water's doesn't mean that this etchant slows the step."], "members": [{"member": "SiH₃–GeH₃", "note": "Direct.", "ωB97M-V": 120.1, "PBE0-D3(BJ)": 116.5, "r²SCAN-D4": 115.5, "LC-ωPBE-D3(BJ)": 133.2, "ωB97M-V in C-PCM": 127.9}, {"member": "SiH₂(GeH₃)–GeH₃", "note": "Direct. Its record lists a doubt.", "ωB97M-V": 133.2, "PBE0-D3(BJ)": 134.4, "r²SCAN-D4": 131.1, "LC-ωPBE-D3(BJ)": 145.2, "ωB97M-V in C-PCM": 137.5}, {"member": "SiH(GeH₃)₂–GeH₃", "note": "Direct.", "ωB97M-V": 132.7, "PBE0-D3(BJ)": 133.8, "r²SCAN-D4": 130.8, "LC-ωPBE-D3(BJ)": 144.1, "ωB97M-V in C-PCM": 139.5}, {"member": "Si(GeH₃)₃–GeH₃", "note": "Direct. Its record lists a doubt.", "ωB97M-V": 139.2, "PBE0-D3(BJ)": 147.7, "r²SCAN-D4": 144.2, "LC-ωPBE-D3(BJ)": 154.7, "ωB97M-V in C-PCM": 149.5}], "agreement": {"margin": 4.0, "all methods": {"on_each_member's_sign": {"agree": 4, "disagree": 0}, "on_each_pair's_order": {"agree": 5, "disagree": 0, "too_close_to_tell": 1}}, "PBE0-D3(BJ) against ωB97M-V": {"on_each_member's_sign": {"agree": 4, "disagree": 0}, "on_each_pair's_order": {"agree": 5, "disagree": 0, "too_close_to_tell": 1}, "mean_difference": 1.8, "mean_absolute_difference_as_percent_of_the_mean_size": 2.7, "mean_absolute_difference_in_changes_between_members_as_percent_of_their_mean_size": 63.0}, "r²SCAN-D4 against ωB97M-V": {"on_each_member's_sign": {"agree": 4, "disagree": 0}, "on_each_pair's_order": {"agree": 5, "disagree": 0, "too_close_to_tell": 1}, "mean_difference": -0.9, "mean_absolute_difference_as_percent_of_the_mean_size": 2.6, "mean_absolute_difference_in_changes_between_members_as_percent_of_their_mean_size": 50.2}, "LC-ωPBE-D3(BJ) against ωB97M-V": {"on_each_member's_sign": {"agree": 4, "disagree": 0}, "on_each_pair's_order": {"agree": 5, "disagree": 0, "too_close_to_tell": 1}, "mean_difference": 13.0, "mean_absolute_difference_as_percent_of_the_mean_size": 9.9, "mean_absolute_difference_in_changes_between_members_as_percent_of_their_mean_size": 23.2}, "ωB97M-V in C-PCM against ωB97M-V": {"on_each_member's_sign": {"agree": 4, "disagree": 0}, "on_each_pair's_order": {"agree": 5, "disagree": 0, "too_close_to_tell": 1}, "mean_difference": 7.3, "mean_absolute_difference_as_percent_of_the_mean_size": 5.6, "mean_absolute_difference_in_changes_between_members_as_percent_of_their_mean_size": 32.9}}}, {"quantity": "the path's highest free energy above the separate reactants at 25 °C, in kJ/mol", "methods_and_checks": ["Each cluster is a free molecule, whose name gives the bond that breaks after a dash, or as atoms 1 and 2 of its SMILES, and one step's rate isn't a film's etch rate. The functionals' values are def2-TZVPD single points by PySCF 2.15.1, in SMD water unless another continuum is named, on B3LYP-D4's structures, which a learned potential proposed, and with B3LYP-D4's vibrations. Any CCSD(T) is Psi4 1.11's DLPNO, with MP2's correction to the basis limit and ωB97M-V's solvation. The separate reactants are the cluster alone, and the etchant with its waters, each at 1 mol/L but for water, which is pure. Every method's barrier is along the path whose top is the lowest found by ωB97M-V, though it may start from a minimum beside that path, and every method's highest free energy is on that same path, which needn't be the lowest by the other methods. These calculations missed their check against measurements. ωB97M-V's barriers are 13 kJ/mol (17%) off on average for molecules in water, and order 49 of 53 clearly different pairs rightly, but its differences are about as far off as the measured ones are large. Against films' etch rates it's 27 kJ/mol (30%) off for Si, Ge and their compounds, and 44 (54%) too low for metals' oxides. It orders only 24 of 35 clear pairs of films rightly, and wrongly makes nitride faster than silica in dilute HF, and Ge slower than Si in H₂O₂.", "Water's own path also runs in such a bath, so a barrier above water's doesn't mean that this etchant slows the step."], "members": [{"member": "SiH₃–GeH₃", "ωB97M-V": 120.1, "PBE0-D3(BJ)": 116.5, "r²SCAN-D4": 115.5, "LC-ωPBE-D3(BJ)": 133.2, "ωB97M-V in C-PCM": 127.9}, {"member": "SiH₂(GeH₃)–GeH₃", "ωB97M-V": 133.2, "PBE0-D3(BJ)": 134.4, "r²SCAN-D4": 131.1, "LC-ωPBE-D3(BJ)": 145.2, "ωB97M-V in C-PCM": 137.5}, {"member": "SiH(GeH₃)₂–GeH₃", "ωB97M-V": 132.7, "PBE0-D3(BJ)": 133.8, "r²SCAN-D4": 130.8, "LC-ωPBE-D3(BJ)": 144.1, "ωB97M-V in C-PCM": 139.5}, {"member": "Si(GeH₃)₃–GeH₃", "ωB97M-V": 139.2, "PBE0-D3(BJ)": 147.7, "r²SCAN-D4": 144.2, "LC-ωPBE-D3(BJ)": 154.7, "ωB97M-V in C-PCM": 149.5}], "agreement": {"margin": 4.0, "all methods": {"on_each_member's_sign": {"agree": 4, "disagree": 0}, "on_each_pair's_order": {"agree": 5, "disagree": 0, "too_close_to_tell": 1}}, "PBE0-D3(BJ) against ωB97M-V": {"on_each_member's_sign": {"agree": 4, "disagree": 0}, "on_each_pair's_order": {"agree": 5, "disagree": 0, "too_close_to_tell": 1}, "mean_difference": 1.8, "mean_absolute_difference_as_percent_of_the_mean_size": 2.7, "mean_absolute_difference_in_changes_between_members_as_percent_of_their_mean_size": 63.0}, "r²SCAN-D4 against ωB97M-V": {"on_each_member's_sign": {"agree": 4, "disagree": 0}, "on_each_pair's_order": {"agree": 5, "disagree": 0, "too_close_to_tell": 1}, "mean_difference": -0.9, "mean_absolute_difference_as_percent_of_the_mean_size": 2.6, "mean_absolute_difference_in_changes_between_members_as_percent_of_their_mean_size": 50.2}, "LC-ωPBE-D3(BJ) against ωB97M-V": {"on_each_member's_sign": {"agree": 4, "disagree": 0}, "on_each_pair's_order": {"agree": 5, "disagree": 0, "too_close_to_tell": 1}, "mean_difference": 13.0, "mean_absolute_difference_as_percent_of_the_mean_size": 9.9, "mean_absolute_difference_in_changes_between_members_as_percent_of_their_mean_size": 23.2}, "ωB97M-V in C-PCM against ωB97M-V": {"on_each_member's_sign": {"agree": 4, "disagree": 0}, "on_each_pair's_order": {"agree": 5, "disagree": 0, "too_close_to_tell": 1}, "mean_difference": 7.3, "mean_absolute_difference_as_percent_of_the_mean_size": 5.6, "mean_absolute_difference_in_changes_between_members_as_percent_of_their_mean_size": 32.9}}}]}